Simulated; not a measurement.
{"material": "amorphous Si₇₀Mg₃₀ oxide", "family": "silicate, aluminate and oxynitride glasses", "design": {"Al": 0, "Mg": 30, "Sr": 0, "La": 0, "Y": 0, "Sc": 0, "Ta": 0, "Ti": 0, "nitrogen": 0}, "nominal_atomic_percent": {"Si": 25.93, "Mg": 11.11, "O": 62.96}, "method": "One small cell of this glass, which a learned potential quenched from the melt. r²SCAN in the DFT code relaxed the atoms without spin, in a cell whose volume the potential had set, and HSE06 was run on the result. A gap lies between a cell's highest filled and lowest empty levels at Γ, so tail and defect states count. The formation energy is from the elements' crystals and O₂ and N₂ molecules, with no correction. The quench is many orders of magnitude faster than any real melt's, and the glass has no hydrogen or pores, so a deposited film may be denser or lighter. This composition may crystallise or unmix when it is really melted.", "check_against_measurements": "None of these values has been checked against measurements.", "atoms_in_the_cell": {"Mg": 9, "O": 51, "Si": 21}, "shows_crystalline_order": false, "formation_energy_ev_per_atom": -2.886, "r2scan_gap_ev": 4.481, "hse06_gap_ev": 5.605, "relaxation": {"converged": true, "steps": 6, "energy_change_ev": -0.137, "largest_force_left_ev_per_angstrom": 0.059}, "structure_from_the_learned_potential": {"cubic_cell_side_angstrom": 10.405, "positions_angstrom": {"Mg": [[0.643, 2.293, 5.319], [8.84, 6.953, 9.052], [1.288, 8.108, 8.874], [4.674, 6.318, 2.11], [6.254, 5.101, 0.199], [0.314, 0.939, 1.92], [1.384, 6.796, 1.682], [8.534, 9.295, 6.415], [9.718, 4.11, 0.234]], "O": [[5.333, 7.029, 6.938], [3.538, 1.499, 3.747], [7.891, 2.215, 8.472], [9.678, 0.588, 7.636], [8.456, 7.796, 3.106], [0.797, 7.625, 3.66], [6.482, 2.266, 2.876], [7.856, 7.931, 7.558], [0.28, 6.908, 7.615], [4.68, 3.784, 4.142], [4.482, 0.607, 8.29], [10.102, 8.043, 10.158], [7.406, 0.468, 6.439], [0.674, 2.27, 9.118], [3.017, 6.946, 2.895], [2.921, 7.119, 5.593], [9.052, 2.573, 6.031], [3.314, 8.556, 7.778], [3.439, 1.711, 0.043], [0.232, 5.253, 1.813], [5.923, 7.739, 2.205], [0.947, 4.183, 7.329], [2.386, 3.026, 5.507], [7.903, 8.805, 0.732], [7.733, 3.768, 0.152], [9.818, 0.321, 10.39], [10.101, 3.791, 4.113], [10.404, 2.785, 1.651], [7.016, 1.24, 0.486], [1.409, 10.051, 8.808], [7.174, 10.133, 2.725], [7.383, 4.104, 4.465], [3.641, 9.491, 10.271], [5.687, 8.764, 8.823], [6.838, 6.382, 9.232], [3.251, 5.994, 8.104], [9.508, 5.088, 8.933], [9.202, 5.157, 6.197], [2.279, 0.184, 1.869], [9.663, 9.338, 4.918], [3.15, 2.842, 8.113], [5.545, 2.859, 9.37], [0.941, 0.967, 3.878], [2.76, 9.341, 4.195], [2.139, 6.988, 10.297], [10.095, 9.439, 2.124], [2.013, 4.429, 9.776], [4.325, 5.588, 0.219], [4.9, 0.388, 1.764], [2.171, 3.753, 3.013], [6.025, 4.847, 2.211]], "Si": [[9.444, 9.221, 0.593], [2.417, 7.742, 4.156], [3.579, 0.333, 0.876], [2.407, 0.377, 3.547], [1.708, 3.417, 8.542], [3.705, 7.124, 7.03], [4.259, 9.48, 8.768], [6.143, 3.778, 3.392], [7.089, 2.49, 9.848], [3.203, 3.069, 4.158], [3.006, 5.761, 9.731], [6.405, 7.478, 8.124], [7.244, 8.549, 2.243], [0.565, 3.919, 2.666], [10.225, 5.378, 7.494], [8.365, 1.489, 7.129], [0.253, 0.68, 8.96], [4.184, 2.025, 9.025], [8.82, 3.987, 5.164], [6.4, 0.936, 1.98], [9.815, 8.566, 3.577]]}}, "structure_relaxed_by_dft": {"cubic_cell_side_angstrom": 10.405, "positions_angstrom": {"Mg": [[0.611, 2.203, 5.311], [8.836, 6.955, 8.94], [1.27, 8.114, 8.848], [4.702, 6.415, 2.121], [6.21, 5.102, 0.17], [0.351, 0.925, 1.879], [1.399, 6.762, 1.727], [8.342, 9.236, 6.224], [9.667, 4.132, 0.261]], "O": [[5.304, 6.974, 6.912], [3.564, 1.5, 3.723], [7.902, 2.214, 8.494], [9.755, 0.668, 7.638], [8.435, 7.849, 3.146], [0.786, 7.634, 3.67], [6.422, 2.327, 2.832], [7.829, 7.856, 7.432], [0.29, 6.88, 7.597], [4.646, 3.807, 4.162], [4.517, 0.593, 8.291], [10.029, 8.091, 10.036], [7.407, 0.46, 6.483], [0.728, 2.279, 9.201], [3.013, 6.945, 2.924], [2.89, 7.113, 5.607], [9.037, 2.543, 6.02], [3.325, 8.547, 7.781], [3.48, 1.655, 0.053], [0.213, 5.248, 1.844], [5.885, 7.866, 2.27], [0.962, 4.149, 7.372], [2.351, 2.934, 5.499], [7.884, 8.832, 0.76], [7.69, 3.777, 0.175], [9.831, 0.338, 10.399], [10.09, 3.749, 4.114], [10.393, 2.777, 1.646], [7.004, 1.244, 0.485], [1.434, 10.061, 8.846], [7.233, 10.208, 2.773], [7.371, 4.108, 4.471], [3.734, 9.436, 10.265], [5.733, 8.743, 8.75], [6.847, 6.379, 9.212], [3.215, 6.012, 8.126], [9.522, 5.093, 8.951], [9.215, 5.126, 6.216], [2.332, 0.126, 1.858], [9.661, 9.406, 4.892], [3.163, 2.828, 8.145], [5.538, 2.868, 9.373], [0.972, 0.956, 3.809], [2.763, 9.343, 4.218], [2.079, 7.006, 10.32], [10.13, 9.394, 2.079], [2.032, 4.452, 9.819], [4.316, 5.672, 0.238], [4.94, 0.337, 1.788], [2.147, 3.735, 3.032], [6.015, 4.921, 2.242]], "Si": [[9.427, 9.225, 0.554], [2.407, 7.75, 4.175], [3.637, 0.273, 0.875], [2.445, 0.368, 3.53], [1.738, 3.428, 8.596], [3.691, 7.115, 7.033], [4.306, 9.458, 8.745], [6.11, 3.82, 3.401], [7.08, 2.495, 9.851], [3.187, 3.05, 4.176], [2.988, 5.805, 9.756], [6.408, 7.429, 8.068], [7.24, 8.62, 2.275], [0.556, 3.9, 2.669], [10.247, 5.342, 7.514], [8.387, 1.47, 7.148], [0.294, 0.708, 8.979], [4.2, 1.994, 9.035], [8.816, 3.968, 5.167], [6.41, 0.964, 1.991], [9.825, 8.593, 3.574]]}}, "run_times": ["a learned potential's quench at 7 K/ps in LAMMPS, 4 melts to a run, 4 runs (400 to 402 atoms): 4,829 to 4,918 s each on 4 vCPUs (AMD EPYC).", "a learned potential's quench of 6 small cells in LAMMPS (81 atoms): 267 s on 4 vCPUs (Intel Xeon).", "r²SCAN relaxation, 6 runs (81 atoms): 34 to 247 s each on 16 vCPUs (Intel Xeon).", "r²SCAN single point, 6 runs (81 atoms): 13 to 62 s each on 16 vCPUs (Intel Xeon).", "HSE06 single point, 6 runs (81 atoms): 64 to 153 s each on 16 vCPUs (Intel Xeon)."]}